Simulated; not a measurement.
{"property": "nucleation of a metal on a surface: a small cluster, flat against heaped", "metal": "Mo", "atoms": 3, "substrate": "monolayer MoTe₂", "series": ["Mo clusters on monolayer MoTe₂, by the number of atoms", "Clusters of 3 atoms on monolayer MoTe₂, by the metal", "Clusters of 3 Mo atoms, by the substrate"], "slab": "It's one free-standing layer. Its cell has 48 atoms.", "method": "Plane-wave PAW DFT in our DFT code, with a dipole correction, a 2×2 k-mesh and 0.03 eV of Gaussian smearing, from which the energies are extrapolated to none. r²SCAN+rVV10 (cutoff 450 eV) chose the structures. PBEsol (420 eV) and rev-vdW-DF2 (420 eV) relaxed those again wherever they give a value, with no wider search. Each of these has its own lattice constant. In our DFT code each final energy had a search for lower electronic states with collinear spins, which doesn't try every magnetic order. There is no spin–orbit, zero-point or thermal term, and no vibrations were calculated. The free atom is in each method's lowest state, which needn't be the real atom's.", "search": "The learned potentials PET-MAD-S v1.6.0 and PET-OMat-S v1.0.0 (with D3) and a third one relaxed 434 random, grown and altered starts, some of them as deep as the lone adatom, and any that split or came within 4.3 Å of its periodic image was dropped. r²SCAN+rVV10 at 450 eV on a 1×1 k-mesh shifted off Γ began to relax 15 of their low structures, and went on with 8, of which 5 had the full settings. A potential also chose some of the relaxations' steps, but every structure here ends on DFT's own forces (at most 0.06 eV/Å, or 0.08 in the other relaxed methods).", "definitions": "A cluster is heaped if an atom sits on top of others, or stands over 1.2 Å above one and clearly further from the slab, so an upright one counts. Any other is called flat, and can be tilted, puckered or even three-dimensional. Either may be a saddle. One under which a bond of the slab has parted counts apart, as reacted. Reactions, alloying and defects weren't searched for. But for their difference, the energies are of the lower of flat and heaped, and a positive binding is a gain.", "known_errors": "This method missed our own marks against measurements. In r²SCAN+rVV10, dimers' binding on metals had a median error of 47% (0.09 eV; always guessing the measured median gives 34%), too strong in 6 of 14, with the right sign in 10 of 11 changes over 0.1 eV. Lone atoms' binding, nearly all on metals, had a median error of 26% (0.53 eV; always guessing the measured median gives 15%), too strong in 21 of 26, with the right sign in 48 of 62 changes over 0.1 eV. Whether the flat cluster of six is the lower gave the observed wetting in 50 of 59 pairs, and wrongly said 'wets' in 9 and 'does not wet' in 0, while guessing that metals alone are wetted gets 50. No nitride, silica or passivated face was among these. A search of twice the effort from another seed, on 25 random pairs of this sort, ended over 0.1 eV lower for 8 of 129 structures and as much higher for 1 (by at most 1.2 eV, or 11% of that one's binding against free atoms). It found 6 forms that the first hadn't, and missed 3. With a denser mesh (and a metal one layer thicker) or a wider sheet, the binding per atom of 12 clusters of four against free atoms moved by at most 0.09 eV (2%). Heaped less flat moved by at most 0.11 eV (10% of its mean size), but for one case whose new search missed the lowest heap, by 2.0 eV.", "doubts": ["Some of these results are doubtful; see the notes after them."], "note": "Its flat form's atoms differ in height by 1.1 Å, so that form isn't a level layer.", "energies_eV": {"heaped less flat, for the whole cluster (positive if flat is lower)": {"r²SCAN+rVV10": 0.22, "PBEsol": 0.27, "rev-vdW-DF2": 0.12}, "binding per atom, against lone adatoms": {"r²SCAN+rVV10": -0.85, "PBEsol": -0.56, "rev-vdW-DF2": -0.66}, "binding of the last atom, against a lone adatom": {"r²SCAN+rVV10": -0.35, "PBEsol": 0.39, "rev-vdW-DF2": 0.14}, "energy per atom over the bulk metal": {"r²SCAN+rVV10": 3.6, "PBEsol": 3.57, "rev-vdW-DF2": 3.47}, "binding per atom, against free atoms": {"r²SCAN+rVV10": 2.39, "PBEsol": 3.55, "rev-vdW-DF2": 3.29}}, "agreement_on_the_sign": {"heaped less flat, for the whole cluster (positive if flat is lower)": "all 3 methods agree", "binding per atom, against lone adatoms": "all 3 methods agree"}, "reacted_over_the_lowest_intact_in_r²SCAN+rVV10_eV": -7.99, "structures_in_r²SCAN+rVV10": {"surface_cell_ang": [[14.16, 0.0], [7.08, 12.26]], "flat": {"shape": "planar", "raised_atoms": 0, "distances_between_neighbours_ang": [2.08, 2.4, 2.54], "each_atom's_nearest_in_the_slab_ang": ["Te 2.79", "Te 2.61, Te 2.69, Te 2.73", "Te 2.84, Te 3.01"], "heights_over_the_clean_slab's_highest_atom_but_H_ang": [2.68, 1.57, 2.29], "largest_move_of_a_slab_atom_but_H_ang": 0.2, "bader_charge_e": 0.67, "atoms'_Hirshfeld_moments_muB": [-0.4, 1.3, 0.5], "moment_of_the_cell_muB": 2.0, "highest_filled_and_lowest_empty_level_on_the_mesh_from_the_vacuum_eV": [-4.17, -3.75], "binding_within_the_cluster_lifted_off_and_frozen_eV": 4.0, "binding_of_that_frozen_cluster_to_the_slab_eV": 3.16, "distance_to_its_periodic_image_ang": 11.9, "atoms_from_its_middle_ang": ["Mo 1.10 0.28 0.50", "Mo -0.31 -1.33 -0.61", "Mo -0.79 1.05 0.11"], "nearest_slab_atoms_ang": ["Te -2.21 -0.37 -2.13", "Te 1.69 -0.39 -2.15", "Te -0.28 -3.60 -2.13", "Te -0.28 2.64 -2.19", "Mo -0.31 -1.44 -3.87"]}, "heaped": {"shape": "planar", "raised_atoms": 1, "distances_between_neighbours_ang": [2.07, 2.35, 2.46], "each_atom's_nearest_in_the_slab_ang": ["Te 2.93", "Te 2.66, Te 2.72, Te 2.72", "Te 4.36"], "heights_over_the_clean_slab's_highest_atom_but_H_ang": [2.97, 1.67, 4.0], "largest_move_of_a_slab_atom_but_H_ang": 0.13, "bader_charge_e": 0.49, "atoms'_Hirshfeld_moments_muB": [0.9, 1.0, -0.8], "moment_of_the_cell_muB": 2.0, "highest_filled_and_lowest_empty_level_on_the_mesh_from_the_vacuum_eV": [-4.08, -3.6], "binding_within_the_cluster_lifted_off_and_frozen_eV": 4.07, "binding_of_that_frozen_cluster_to_the_slab_eV": 2.87, "distance_to_its_periodic_image_ang": 12.4, "atoms_from_its_middle_ang": ["Mo -1.12 0.66 0.09", "Mo 0.67 -0.42 -1.21", "Mo 0.44 -0.24 1.12"], "nearest_slab_atoms_ang": ["Te -1.15 0.63 -2.84", "Te 2.57 0.61 -2.86", "Te 0.73 -2.58 -2.86"]}, "reacted": {"shape": "planar", "distances_between_neighbours_ang": [3.09, 3.1, 3.1], "each_atom's_nearest_in_the_slab_ang": ["Te 2.68, Te 2.68, Mo 2.69, Te 2.80, Te 2.80, Te 2.80", "Te 2.69, Te 2.69, Mo 2.70, Te 2.79, Te 2.79, Te 2.80", "Te 2.69, Te 2.69, Mo 2.70, Te 2.79, Te 2.79, Te 2.80"], "heights_over_the_clean_slab's_highest_atom_but_H_ang": [-1.79, -1.79, -1.79], "slab_bonds_parted": {"Mo–Te": 6}, "largest_move_of_a_slab_atom_but_H_ang": 1.67, "bader_charge_e": 1.64, "atoms'_Hirshfeld_moments_muB": [-0.3, 0.1, 0.1], "moment_of_the_cell_muB": 0.0, "highest_filled_and_lowest_empty_level_on_the_mesh_from_the_vacuum_eV": [-4.12, -4.02], "distance_to_its_periodic_image_ang": 11.1, "atoms_from_its_middle_ang": ["Mo 1.55 0.90 0.00", "Mo -1.55 0.89 0.00", "Mo 0.00 -1.79 0.00"], "nearest_slab_atoms_ang": ["Te 0.01 0.00 -2.00", "Te 0.01 0.00 2.00", "Mo 3.88 2.24 0.00", "Mo -0.01 -4.49 0.00", "Mo -3.89 2.24 0.00", "Te -1.90 3.01 1.78", "Te 1.66 -3.15 1.78", "Te -1.90 3.01 -1.78", "Te 1.66 -3.15 -1.78", "Te -3.55 0.13 1.80", "Te -3.55 0.13 -1.80", "Te -1.66 -3.14 1.80", "Te -1.66 -3.14 -1.80", "Te 3.57 0.12 -1.79", "Te 3.57 0.12 1.79", "Te 1.89 3.03 -1.79", "Te 1.89 3.03 1.79", "Mo -3.20 -1.85 0.00", "Mo -0.01 3.72 0.00", "Mo 3.22 -1.87 0.00"]}}, "lone_adatom": {"binding_against_the_free_atom_eV": {"r²SCAN+rVV10": 3.24, "PBEsol": 4.11, "rev-vdW-DF2": 3.95}, "in_r²SCAN+rVV10": {"each_atom's_nearest_in_the_slab_ang": ["Mo 2.49, Mo 2.53, Mo 2.53, Te 2.71, Te 2.71, Te 2.71"], "heights_over_the_clean_slab's_highest_atom_but_H_ang": [-1.79], "largest_move_of_a_slab_atom_but_H_ang": 0.52, "bader_charge_e": 0.5, "atoms'_Hirshfeld_moments_muB": [0.3], "moment_of_the_cell_muB": 2.0, "highest_filled_and_lowest_empty_level_on_the_mesh_from_the_vacuum_eV": [-4.15, -4.01]}}, "free_atom's_unpaired_electrons": {"r²SCAN+rVV10": 6.0, "PBEsol": 6.0, "rev-vdW-DF2": 6.0, "HSE06+D3(BJ)": 6.0, "r²SCAN+rVV10 in VASP": 6.0}, "bulk_metal_cohesive_energy_eV": {"r²SCAN+rVV10": 5.99, "PBEsol": 7.12, "rev-vdW-DF2": 6.76}, "clean_slab_in_r²SCAN+rVV10": {"band_edges_from_the_vacuum_on_a_3x3_mesh_through_Gamma_eV": [-5.07, -3.9]}, "other_runs": "Those of the lone adatom, the clean slab and the other references are in this pair's record of two atoms, and each smaller cluster's in its own.", "notes_on_the_results": {"doubts": ["The lone adatom lies 1.8 Å below the slab's highest atom but H, and so in the surface or a hollow of it.", "As it was relaxed, the heaped cluster of 2 came out through the sheet's lower side. So it's equivalent to one on top, but its heights and levels count from the far side.", "In r²SCAN+rVV10 the lone adatom has sunk into the surface, while 3 of the 3 atoms of the cluster that the energies use lie over 1.5 Å higher. So its bindings against lone adatoms include the cost of bringing those up, and don't say how atoms bind when they meet on top of the surface.", "With 2 and 3 Mo a reacted structure lies lower in r²SCAN+rVV10, so the intact ones that the energies use are only metastable."]}, "run_times": ["relaxations with a learned potential, and not DFT, 4 runs (51 atoms): 1 to 16 s each on one shared H100.", "search for a cluster's structures on the learned potential PET-MAD-S v1.6.0 (51 atoms): 195 s on 8 vCPUs (Intel Xeon).", "search for a cluster's structures on the learned potential PET-OMat-S v1.0.0 (51 atoms): 148 s on 8 vCPUs (AMD EPYC).", "r²SCAN+rVV10 points of a first look at a cluster, in our DFT code, 6 runs (51 atoms): 276 to 802 s each on 8 vCPUs (AMD EPYC, Intel Xeon).", "r²SCAN+rVV10 points of a first look at a cluster (first steps chosen on PET-MAD-S v1.6.0, corrected to them), in our DFT code, 4 runs (51 atoms): 574 to 965 s each on 8 vCPUs (AMD EPYC 9755, Intel Xeon).", "r²SCAN+rVV10 points of a first look at a cluster (first steps chosen on PET-OMat-S v1.0.0, corrected to them), in our DFT code, 3 runs (51 atoms): 511 to 839 s each on 8 vCPUs (AMD EPYC, Intel Xeon).", "r²SCAN+rVV10 points that relax a cluster (first steps chosen on PET-MAD-S v1.6.0, corrected to them), in our DFT code, 3 runs (51 atoms): 407 to 861 s each on 8 vCPUs (AMD EPYC, AMD EPYC 9755, Intel Xeon).", "r²SCAN+rVV10 points that relax a cluster (first steps chosen on PET-OMat-S v1.0.0, corrected to them), in our DFT code (51 atoms): 648 s on 8 vCPUs (Intel Xeon).", "r²SCAN+rVV10 points that relax a cluster, in our DFT code, 2 runs (51 atoms): 270 to 466 s each on 8 vCPUs (AMD EPYC, AMD EPYC 9755).", "r²SCAN+rVV10 points that relax a cluster, with the search for lower states (first steps chosen on PET-MAD-S v1.6.0, corrected to them), in our DFT code, 2 runs (51 atoms): 913 to 1,495 s each on 16 vCPUs (AMD EPYC 9755, Intel Xeon).", "r²SCAN+rVV10 points that relax a cluster, with the search for lower states, in our DFT code, 2 runs (51 atoms): 868 to 1,969 s each on 16 vCPUs (AMD EPYC, AMD EPYC 9R45).", "search for a cluster's structures at the lone adatom's depth, on the learned potential PET-MAD-S v1.6.0, 2 runs (51 atoms): 63 s each on 16 vCPUs (Intel Xeon).", "search for a cluster's structures at the lone adatom's depth, on the learned potential PET-OMat-S v1.0.0, 2 runs (51 atoms): 76 to 78 s each on 16 vCPUs (AMD EPYC).", "r²SCAN+rVV10 points of a first look at a cluster (first steps chosen on PET-MAD-S v1.6.0, corrected to them), in our DFT code (51 atoms): 23 s on one H100.", "r²SCAN+rVV10 points of a first look at a cluster (first steps chosen on PET-OMat-S v1.0.0, corrected to them), in our DFT code (51 atoms): 40 s on one H100.", "r²SCAN+rVV10 points that relax a cluster (first steps chosen on PET-OMat-S v1.0.0, corrected to them), in our DFT code (51 atoms): 27 s on one H100.", "r²SCAN+rVV10 points that relax a cluster (first steps chosen on PET-MAD-S v1.6.0, corrected to them), in our DFT code (51 atoms): 21 s on one H100.", "r²SCAN+rVV10 points that relax a cluster, with the search for lower states (first steps chosen on PET-OMat-S v1.0.0, corrected to them), in our DFT code (51 atoms): 57 s on one H100.", "PBEsol points that relax a cluster, with the search for lower states (first steps chosen on PET-MAD-S v1.6.0, corrected to them), in our DFT code (51 atoms): 775 s on 16 vCPUs (Intel Xeon).", "rev-vdW-DF2 points that relax a cluster, with the search for lower states (first steps chosen on PET-MAD-S v1.6.0, corrected to them), in our DFT code (51 atoms): 268 s on 16 vCPUs (AMD EPYC 9R45).", "r²SCAN+rVV10 single points of a cluster lifted off its slab, with the search for lower states, in our DFT code, 2 runs (3 atoms): 118 to 198 s each on 8 vCPUs (AMD EPYC 9755).", "PBEsol points that relax a cluster, with the search for lower states, in our DFT code (51 atoms): 209 s on 16 vCPUs (AMD EPYC).", "rev-vdW-DF2 points that relax a cluster, with the search for lower states, in our DFT code (51 atoms): 453 s on 16 vCPUs (Intel Xeon)."]}